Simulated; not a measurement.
{"formula": "Hf6RhSe2", "space_group": "P-62m", "property": "orbital make-up of the electronic states", "method": {"name": "r²SCAN, with Löwdin's projections of the states", "program": "our DFT code", "known_error": "In our tests on 61 crystals, our DFT code and VASP agreed within 0.05 eV on a centre and 1 point on a share nine times in ten, but another choice of orbitals often changes a share by 10 to 60% of itself, and typically moves a centre by 0.1 eV, or by 0.3 for an early metal's d and 0.7 for a metal's p."}, "notes": ["Our DFT code projects the states on free atoms' orbitals, made orthogonal by Löwdin's method, and our own script averages over energy, so counts and shares are approximate.", "A shell's centre is the mean energy of the middle 80% of its filled states, over all its element's atoms, and its marks are the means around their 10% and 90% points. Its count includes its share of the bonds, so a formally empty shell has one too.", "Energies are from the Fermi level, and states are counted down to −12 eV, or −17 for Hf 5d and Se 4p. A shell may have gaps between its marks, so its centre is a mean and needn't be a level. Weight in a distant band can pull a mark far out, and the centre too.", "Densities of states are of both spins, and are converged to about 5%, except beside narrow peaks and in dips. Those at the Fermi level are averaged over about 0.1 eV, so beside a steep edge they take in its tail.", "The rest of the states lies in shells that aren't named, such as most elements' outer s, or in no orbital, as between the atoms. Most metals' empty p shells aren't projected on, so their neighbours' counts and shares take in part of that weight.", "These states are calculated without spin–orbit coupling, which would split Hf 5d and Se 4p."], "structure": {"cell": {"a": 7.518, "c": 3.538}, "sites": [["Hf", "3f", 0.4119, 0, 0], ["Hf", "3g", 0.7452, 0, 0.5], ["Rh", "1a", 0, 0, 0], ["Se", "2d", "1/3", "2/3", 0.5]], "relaxed_in": "r²SCAN", "starting_structure": "a guess, made by putting other elements into a structure that a learned potential had relaxed, and scaling its cell"}, "values": {"filled_shells": {"Hf 5d": {"electrons_per_atom": 3.1, "centre_eV": -2.38, "lower_mark_eV": -6.4, "upper_mark_eV": -0.5}, "Rh 4d": {"electrons_per_atom": 8.1, "centre_eV": -3.75, "lower_mark_eV": -4.4, "upper_mark_eV": -1.8}, "Se 4p": {"electrons_per_atom": 4.3, "centre_eV": -6.01, "lower_mark_eV": -7.4, "upper_mark_eV": -3.6}}, "states_at_the_fermi_level_per_eV_per_atom": 0.49, "mean_states_per_eV_per_atom_in_ranges_from_the_fermi_level": {"−1.5 to 0 eV": 0.71, "−0.3 to 0 eV": 0.51, "0 to 0.3 eV": 0.51, "0 to 1.5 eV": 0.71}, "shares_at_the_fermi_level_percent": {"Hf 5d": 83, "Rh 4d": 6, "Se 4p": 2, "the rest": 9}, "states_at_the_fermi_level_per_eV_per_atom_of_its_element": {"Hf 5d": 0.62, "Rh 4d": 0.27, "Se 4p": 0.046}}, "ground_state": {"method": "r²SCAN", "program": "our DFT code", "energy_above_hull_meV_per_atom": 116, "magnetic_order": "none"}, "notes_on_the_results": {"notes": ["Within 1.5 eV of the Fermi level the density of states, per eV and atom and averaged over about 0.1 eV, is highest (1.33) at +1.45 eV. Within 1.5 eV of the Fermi level it is lowest (0.49) at +0.10 eV."]}, "run_times": {"this_property": ["Our DFT code, r²SCAN single point with density of states (9 atoms, 360 k-points, 1,900-point k-mesh for the density of states): 26 s on 16 vCPUs (AMD EPYC)."]}}